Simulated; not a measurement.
{"series": "Thermal ALD on Ru(0001) from Ru(PhEt)(chd)", "what_changes": "the co-reactant", "about": "These values are gathered from the members' own records, and the series may have further members that aren't given here. A pair of members is compared in the methods that have both. The methods disagree on it if two put it in opposite orders, each by more than any stated margin, and it's otherwise too close to tell if one is within that margin. Signs are counted likewise. A percentage is null where the mean size is within the margin. Agreement between methods doesn't show that they're right.", "quantities": [{"quantity": "the lowest temperature at which the film grows, limited or not, in K", "methods_and_checks": ["Our own mean-field simulations of thermal ALD on one face of the film, every 25 °C from 50 to 650 °C, with rate constants from plane-wave DFT: rev-vdW-DF2's structures and vibrations, and each functional's single points. The model has only the film's own surface and buries free carbon only where a quantity says so, so it can miss the decomposition that ends a real window. It assumes that by-products never return, so that an uphill cycle can run, that a dose of Si or B limits itself, and that just one layer of a compound film can react in a cycle, and mixes freely. It also assumes that H and a co-reactant's own species don't crowd the precursor's, though in DFT's layers they do. Many windows rest on that, so a note gives rev-vdW-DF2's value with shared crowding where it differs. Each cycle has its own list of steps, whose choice can change a carbon-bearing precursor's growth hundreds of times, and decide whether there is any. A full layer can jam, since a step's products need their whole size in it, which can give a false lack of growth. Growth can be very sensitive to those sizes: making one residue 7% smaller cut one cycle's a hundredfold, and giving fragments that differ only in H their own sizes, in place of one, moved some onsets by over 200 K, in several functionals alike. Growth counts as the film's where it's near its composition, the precursor doesn't go on depositing with its residues, and no one foreign solid stays favoured, with over one atom a nm² of its foreign elements on the face, through all the doses (in unlimited growth, the precursor's) of the last cycle, or of most of the last ones where they swing. One usually is after some dose, so a real film may be impure. Growth doesn't count as self-limited where a longer dose of the precursor, or of a co-reactant with Al or Zn, was found to raise the deposit steeply, to several layers. All four functionals put every checked deposition from a halide, a carbonyl or RuO4 too far uphill, by about half of its enthalpy's mean size, so a lack of growth, or etching, may be false even where they agree. This model missed our pass mark against published processes (70% of each outcome right, and temperatures within 50 K, better than guessing their median and 75% in order). So did an earlier version, whose cases guided its changes. It ran at its own doses, on flat faces, and is fitted to no case, but wasn't built blind to any. Growth counted, self-limited or not, at any temperature that the paper tried, unless one foreign solid stayed favoured. The figures are rev-vdW-DF2's. Its new cases are too few for a pass. Of 6 processes that grew the metal, it grew it in 3, but all of those are just old cases with one more dose. In 6 that grew an oxide or a nitride, it grew no metal, but nothing else either. For 7 precursors, its temperatures of decomposition were a mean 219 K from the published ones (42% of the absolute temperature; +162 K with its sign), or 120 K (23%; +40 K) if their carbon can become graphite, against 85 K for guessing their median. Many of the published ones are only upper bounds, and one is disputed. On the old cases, which are no test of the changes, it grew the metal in 19 of the 24 that did (RPBE in 4, and rev-vdW-DF2 in 2 if every adsorbate crowds every other), and wrongly in 3 of the 11 that didn't. It was off by 78 K (16%; +58 K) in 18 lowest reported temperatures of growth, against 47 K for guessing, and by 267 K (50%; +255 K) in 8 of decomposition, or 126 K (24%; +37 K) with graphite, against 86 K. Temperatures outside 50 to 650 °C count as those ends, and without graphite 9 of the 15 precursors didn't decompose below 650 °C. Most of the processes that grew the metal burn the ligands of Ru, Rh or Ir, and none confirms the model's growth from a chloride, or of a silicide or an aluminide. The model also missed our pass mark on published processes for Co, Cu, Ni, Pt, W and four nitrides, with no silicide or aluminide among them. They were listed beforehand, but the model was then changed after runs on closely related cycles, and a few weren't calculated. In rev-vdW-DF2 it grew the metal in 13 of 15 that did (7 if every adsorbate crowds every other, and 4 in RPBE), though two of those were only a Cu precursor's own decomposition. The count stayed at 13 until more of nitrogen's steps were added, which made it 14, but that came after these results had been seen, so the gain is no test. It grew the metal in just 2 of 12 more that had been set aside as poorer tests. It grew a conducting nitride in 2 of 10 that did, and only from 450 °C. Of 28 that gave an oxide, another nitride or nothing, it wrongly grew the conductor in 11 (4 with that crowding), and nothing in 14. With O₂ or O₃ as the only co-reactant, all 12 processes of Co, Cu, Ni and W really gave oxides, but it gave the metal in 7. It was off by a mean 122 K (23% of the absolute temperature; +89 K with its sign) in 11 lowest reported temperatures of growth, most of all on the nitrides, against 79 K for guessing their median. In 11 temperatures of decomposition, many only bounds and none on Cu or Ni, it was off by 264 K (51%; +264 K), or 135 K (26%; +84 K) with graphite, against 66 K. Those figures count as 650 °C the 2 that didn't grow below that, and the 7 that didn't decompose (1 with graphite)."], "members": [{"member": "(CH3)2NNH2", "note": "None up to 923 K in rev-vdW-DF2, r²SCAN+rVV10, optB88-vdW and RPBE. With shared crowding, 723 K. The cycles already deposit from 698 K in rev-vdW-DF2 (solid C), 773 K in r²SCAN+rVV10 (solid C) and 648 K in optB88-vdW (solid C), and only the favouring of that solid keeps this from counting. How much of it would form wasn't calculated. The precursor's carbon has no sink in the model's main runs, so any that stays shuts the face, and limits the growth by assumption. A lack of deposition by the precursor alone, or a window's upper end, is therefore no sign that it's stable. In the other limit, if its carbon can also become graphite with no barrier, which may be too easy, the precursor alone first goes on depositing at 225 °C in rev-vdW-DF2. At 400 °C in rev-vdW-DF2; 350 °C in optB88-vdW, where no growth is given, Ru starts to deposit within 200 more cycles, though perhaps not as the pure film. A functional was run so long at one temperature at most, so growth may start late at others too."}, {"member": "(CH3)3CNH2", "note": "None up to 923 K in rev-vdW-DF2, r²SCAN+rVV10, optB88-vdW and RPBE. The precursor's carbon has no sink in the model's main runs, so any that stays shuts the face, and limits the growth by assumption. A lack of deposition by the precursor alone, or a window's upper end, is therefore no sign that it's stable. In the other limit, if its carbon can also become graphite with no barrier, which may be too easy, the precursor alone first goes on depositing at 225 °C in rev-vdW-DF2."}, {"member": "CH3CH(CH3)OH", "note": "None up to 923 K in rev-vdW-DF2, r²SCAN+rVV10, optB88-vdW and RPBE. The cycles already deposit from 773 K in optB88-vdW (solid C), and only the favouring of that solid keeps this from counting. How much of it would form wasn't calculated. The precursor's carbon has no sink in the model's main runs, so any that stays shuts the face, and limits the growth by assumption. A lack of deposition by the precursor alone, or a window's upper end, is therefore no sign that it's stable. In the other limit, if its carbon can also become graphite with no barrier, which may be too easy, the precursor alone first goes on depositing at 225 °C in rev-vdW-DF2."}, {"member": "CH3CH2I and then H2", "note": "None up to 923 K in rev-vdW-DF2, r²SCAN+rVV10, optB88-vdW and RPBE. With shared crowding, 323 K. The cycles already deposit from 598 K in rev-vdW-DF2 (solid C), 598 K in r²SCAN+rVV10 (solid C) and 573 K in optB88-vdW (solid C), and only the favouring of that solid keeps this from counting. How much of it would form wasn't calculated. The precursor's carbon has no sink in the model's main runs, so any that stays shuts the face, and limits the growth by assumption. A lack of deposition by the precursor alone, or a window's upper end, is therefore no sign that it's stable. In the other limit, if its carbon can also become graphite with no barrier, which may be too easy, the precursor alone first goes on depositing at 225 °C in rev-vdW-DF2."}, {"member": "CH3CH2OH", "note": "None up to 923 K in rev-vdW-DF2, r²SCAN+rVV10, optB88-vdW and RPBE. The cycles already deposit from 873 K in optB88-vdW (solid C), and only the favouring of that solid keeps this from counting. How much of it would form wasn't calculated. The precursor's carbon has no sink in the model's main runs, so any that stays shuts the face, and limits the growth by assumption. A lack of deposition by the precursor alone, or a window's upper end, is therefore no sign that it's stable. In the other limit, if its carbon can also become graphite with no barrier, which may be too easy, the precursor alone first goes on depositing at 225 °C in rev-vdW-DF2."}, {"member": "CH3OH", "note": "None up to 923 K in rev-vdW-DF2, r²SCAN+rVV10, optB88-vdW and RPBE. The cycles already deposit from 898 K in rev-vdW-DF2 (solid C) and 773 K in optB88-vdW (solid C), and only the favouring of that solid keeps this from counting. How much of it would form wasn't calculated. The precursor's carbon has no sink in the model's main runs, so any that stays shuts the face, and limits the growth by assumption. A lack of deposition by the precursor alone, or a window's upper end, is therefore no sign that it's stable. In the other limit, if its carbon can also become graphite with no barrier, which may be too easy, the precursor alone first goes on depositing at 225 °C in rev-vdW-DF2."}, {"member": "H2", "note": "None up to 923 K in rev-vdW-DF2, r²SCAN+rVV10, optB88-vdW and RPBE. With shared crowding, 323 K. The cycles already deposit from 623 K in rev-vdW-DF2 (solid C), 598 K in r²SCAN+rVV10 (solid C) and 573 K in optB88-vdW (solid C), and only the favouring of that solid keeps this from counting. How much of it would form wasn't calculated. The precursor's carbon has no sink in the model's main runs, so any that stays shuts the face, and limits the growth by assumption. A lack of deposition by the precursor alone, or a window's upper end, is therefore no sign that it's stable. In the other limit, if its carbon can also become graphite with no barrier, which may be too easy, the precursor alone first goes on depositing at 225 °C in rev-vdW-DF2."}, {"member": "H2O", "note": "None up to 923 K in RPBE. With shared crowding, none. The cycles already deposit from 598 K in r²SCAN+rVV10 (solid C) and 548 K in optB88-vdW (solid C), and only the favouring of that solid keeps this from counting. How much of it would form wasn't calculated. At 375 °C rev-vdW-DF2 favours solid C after Ru(PhEt)(chd), by 0.71 eV an atom; and RuO2 after H2O, by 0.20 eV an atom. The model keeps such atoms on top, for another dose to remove, so a real film may be less pure, or that solid. The precursor's carbon has no sink in the model's main runs, so any that stays shuts the face, and limits the growth by assumption. A lack of deposition by the precursor alone, or a window's upper end, is therefore no sign that it's stable. In the other limit, if its carbon can also become graphite with no barrier, which may be too easy, the precursor alone first goes on depositing at 225 °C in rev-vdW-DF2. At 300 °C in rev-vdW-DF2; 325 to 350 °C in r²SCAN+rVV10; 275 °C in optB88-vdW the cycles don't settle, but swing, and their mean is given. Such swings need the model's uniform layer, and may not be real.", "rev-vdW-DF2": 598.0, "r²SCAN+rVV10": 648.0, "optB88-vdW": 598.0}, {"member": "HCHO", "note": "None up to 923 K in rev-vdW-DF2, r²SCAN+rVV10, optB88-vdW and RPBE. The cycles already deposit from 698 K in rev-vdW-DF2 (solid C), 773 K in r²SCAN+rVV10 (solid C) and 673 K in optB88-vdW (solid C), and only the favouring of that solid keeps this from counting. How much of it would form wasn't calculated. The precursor's carbon has no sink in the model's main runs, so any that stays shuts the face, and limits the growth by assumption. A lack of deposition by the precursor alone, or a window's upper end, is therefore no sign that it's stable. In the other limit, if its carbon can also become graphite with no barrier, which may be too easy, the precursor alone first goes on depositing at 225 °C in rev-vdW-DF2."}, {"member": "HCOOH", "note": "None up to 923 K in RPBE. With shared crowding, none. The cycles already deposit from 623 K in rev-vdW-DF2 (solid C), 398 K in r²SCAN+rVV10 (solid C) and 398 K in optB88-vdW (solid C), and only the favouring of that solid keeps this from counting. How much of it would form wasn't calculated. At 400 °C rev-vdW-DF2 favours solid C after Ru(PhEt)(chd), by 0.87 eV an atom. The model keeps such atoms on top, for another dose to remove, so a real film may be less pure, or that solid. The precursor's carbon has no sink in the model's main runs, so any that stays shuts the face, and limits the growth by assumption. A lack of deposition by the precursor alone, or a window's upper end, is therefore no sign that it's stable. In the other limit, if its carbon can also become graphite with no barrier, which may be too easy, the precursor alone first goes on depositing at 225 °C in rev-vdW-DF2. At 425 °C in r²SCAN+rVV10; 375 °C in optB88-vdW the cycles don't settle, but swing, and their mean is given. Such swings need the model's uniform layer, and may not be real.", "rev-vdW-DF2": 673.0, "r²SCAN+rVV10": 698.0, "optB88-vdW": 673.0}, {"member": "HI and then H2", "note": "None up to 923 K in rev-vdW-DF2, r²SCAN+rVV10, optB88-vdW and RPBE. With shared crowding, 323 K. The cycles already deposit from 598 K in rev-vdW-DF2 (solid C), 598 K in r²SCAN+rVV10 (solid C) and 573 K in optB88-vdW (solid C), and only the favouring of that solid keeps this from counting. How much of it would form wasn't calculated. The precursor's carbon has no sink in the model's main runs, so any that stays shuts the face, and limits the growth by assumption. A lack of deposition by the precursor alone, or a window's upper end, is therefore no sign that it's stable. In the other limit, if its carbon can also become graphite with no barrier, which may be too easy, the precursor alone first goes on depositing at 225 °C in rev-vdW-DF2."}, {"member": "N2H4", "note": "None up to 923 K in RPBE. With shared crowding, 823 K. The cycles already deposit from 648 K in rev-vdW-DF2 (solid C) and 723 K in r²SCAN+rVV10 (solid C), and only the favouring of that solid keeps this from counting. How much of it would form wasn't calculated. At 400 °C rev-vdW-DF2 favours solid C after Ru(PhEt)(chd), by 0.76 eV an atom. The model keeps such atoms on top, for another dose to remove, so a real film may be less pure, or that solid. The precursor's carbon has no sink in the model's main runs, so any that stays shuts the face, and limits the growth by assumption. A lack of deposition by the precursor alone, or a window's upper end, is therefore no sign that it's stable. In the other limit, if its carbon can also become graphite with no barrier, which may be too easy, the precursor alone first goes on depositing at 225 °C in rev-vdW-DF2. At 375 °C in rev-vdW-DF2; 350 °C in optB88-vdW the cycles don't settle, but swing, and their mean is given. Such swings need the model's uniform layer, and may not be real.", "rev-vdW-DF2": 673.0, "r²SCAN+rVV10": 748.0, "optB88-vdW": 648.0}, {"member": "N2O", "note": "None up to 923 K in RPBE. With shared crowding, none. The cycles already deposit from 548 K in rev-vdW-DF2 (solid C), 598 K in r²SCAN+rVV10 (solid C) and 548 K in optB88-vdW (solid C), and only the favouring of that solid keeps this from counting. How much of it would form wasn't calculated. At 375 °C rev-vdW-DF2 favours solid C after Ru(PhEt)(chd), by 0.71 eV an atom; and RuO2 after N2O, by 0.05 eV an atom. The model keeps such atoms on top, for another dose to remove, so a real film may be less pure, or that solid. The precursor's carbon has no sink in the model's main runs, so any that stays shuts the face, and limits the growth by assumption. A lack of deposition by the precursor alone, or a window's upper end, is therefore no sign that it's stable. In the other limit, if its carbon can also become graphite with no barrier, which may be too easy, the precursor alone first goes on depositing at 225 °C in rev-vdW-DF2. At 325 °C in r²SCAN+rVV10 the cycles don't settle, but swing, and their mean is given. Such swings need the model's uniform layer, and may not be real.", "rev-vdW-DF2": 598.0, "r²SCAN+rVV10": 648.0, "optB88-vdW": 623.0}, {"member": "NH3", "note": "None up to 923 K in RPBE. With shared crowding, 898 K. The cycles already deposit from 673 K in rev-vdW-DF2 (solid C), 723 K in r²SCAN+rVV10 (solid C) and 648 K in optB88-vdW (solid C), and only the favouring of that solid keeps this from counting. How much of it would form wasn't calculated. The precursor's carbon has no sink in the model's main runs, so any that stays shuts the face, and limits the growth by assumption. A lack of deposition by the precursor alone, or a window's upper end, is therefore no sign that it's stable. In the other limit, if its carbon can also become graphite with no barrier, which may be too easy, the precursor alone first goes on depositing at 225 °C in rev-vdW-DF2.", "rev-vdW-DF2": 698.0, "r²SCAN+rVV10": 748.0, "optB88-vdW": 698.0}, {"member": "NH3 and then H2", "note": "None up to 923 K in RPBE. With shared crowding, 323 K. The cycles already deposit from 598 K in rev-vdW-DF2 (solid C), 598 K in r²SCAN+rVV10 (solid C) and 573 K in optB88-vdW (solid C), and only the favouring of that solid keeps this from counting. How much of it would form wasn't calculated. The precursor's carbon has no sink in the model's main runs, so any that stays shuts the face, and limits the growth by assumption. A lack of deposition by the precursor alone, or a window's upper end, is therefore no sign that it's stable. In the other limit, if its carbon can also become graphite with no barrier, which may be too easy, the precursor alone first goes on depositing at 225 °C in rev-vdW-DF2.", "rev-vdW-DF2": 698.0, "r²SCAN+rVV10": 748.0, "optB88-vdW": 698.0}, {"member": "O2", "note": "None up to 923 K in RPBE. With shared crowding, none. The cycles already deposit from 523 K in rev-vdW-DF2 (solid RuO2), 498 K in r²SCAN+rVV10 (solid RuO2) and 523 K in optB88-vdW (solid RuO2), and only the favouring of that solid keeps this from counting. How much of it would form wasn't calculated. At 350 °C rev-vdW-DF2 favours solid C after Ru(PhEt)(chd), by 0.70 eV an atom; and RuO2 after O2, by 0.64 eV an atom. The model keeps such atoms on top, for another dose to remove, so a real film may be less pure, or that solid. The precursor's carbon has no sink in the model's main runs, so any that stays shuts the face, and limits the growth by assumption. A lack of deposition by the precursor alone, or a window's upper end, is therefore no sign that it's stable. In the other limit, if its carbon can also become graphite with no barrier, which may be too easy, the precursor alone first goes on depositing at 225 °C in rev-vdW-DF2. RuO2 leaves as fast as its vapour pressure in the model allows at 500 °C in RPBE. That rate is an upper bound, and the pressure can be several powers of ten off, so any etching, onset or end of growth there is unsure. At 225 °C in rev-vdW-DF2 the cycles don't settle, but swing, and their mean is given. Such swings need the model's uniform layer, and may not be real. Up to 400 °C the film is etched as RuO4 in only some functionals (350 to 400 °C in RPBE), so that may be their error.", "rev-vdW-DF2": 573.0, "r²SCAN+rVV10": 648.0, "optB88-vdW": 623.0}, {"member": "O2 and then CH3OH", "note": "None up to 923 K in RPBE. With shared crowding, 773 K. At 300 °C rev-vdW-DF2 favours solid C after Ru(PhEt)(chd), by 0.82 eV an atom; and RuO2 after O2, by 0.68 eV an atom; and C after CH3OH, by 0.31 eV an atom. The model keeps such atoms on top, for another dose to remove, so a real film may be less pure, or that solid. The precursor's carbon has no sink in the model's main runs, so any that stays shuts the face, and limits the growth by assumption. A lack of deposition by the precursor alone, or a window's upper end, is therefore no sign that it's stable. In the other limit, if its carbon can also become graphite with no barrier, which may be too easy, the precursor alone first goes on depositing at 225 °C in rev-vdW-DF2. RuO2 leaves as fast as its vapour pressure in the model allows at 500 °C in RPBE. That rate is an upper bound, and the pressure can be several powers of ten off, so any etching, onset or end of growth there is unsure. Up to 400 °C the film is etched as RuO4 in only some functionals (325 to 400 °C in RPBE), so that may be their error.", "rev-vdW-DF2": 448.0, "r²SCAN+rVV10": 448.0, "optB88-vdW": 448.0}, {"member": "O2 and then H2", "note": "None up to 923 K in RPBE. With shared crowding, 773 K. The cycles already deposit from 448 K in r²SCAN+rVV10 (solid RuO2), and only the favouring of that solid keeps this from counting. How much of it would form wasn't calculated. At 300 °C rev-vdW-DF2 favours solid C after Ru(PhEt)(chd), by 1.25 eV an atom; and RuO2 after O2, by 0.68 eV an atom. The model keeps such atoms on top, for another dose to remove, so a real film may be less pure, or that solid. The precursor's carbon has no sink in the model's main runs, so any that stays shuts the face, and limits the growth by assumption. A lack of deposition by the precursor alone, or a window's upper end, is therefore no sign that it's stable. In the other limit, if its carbon can also become graphite with no barrier, which may be too easy, the precursor alone first goes on depositing at 225 °C in rev-vdW-DF2. RuO2 leaves as fast as its vapour pressure in the model allows at 500 °C in RPBE. That rate is an upper bound, and the pressure can be several powers of ten off, so any etching, onset or end of growth there is unsure. Up to 400 °C the film is etched as RuO4 in only some functionals (350 to 400 °C in RPBE), so that may be their error.", "rev-vdW-DF2": 448.0, "r²SCAN+rVV10": 473.0, "optB88-vdW": 448.0}, {"member": "O2 and then NH3", "note": "None up to 923 K in RPBE. With shared crowding, 873 K. The cycles already deposit from 473 K in rev-vdW-DF2 (solid RuO2), 498 K in r²SCAN+rVV10 (solid RuO2) and 473 K in optB88-vdW (solid RuO2), and only the favouring of that solid keeps this from counting. How much of it would form wasn't calculated. At 350 °C rev-vdW-DF2 favours solid C after Ru(PhEt)(chd), by 0.70 eV an atom; and RuO2 after O2, by 0.64 eV an atom; and RuO2 after NH3, by 0.34 eV an atom. The model keeps such atoms on top, for another dose to remove, so a real film may be less pure, or that solid. The precursor's carbon has no sink in the model's main runs, so any that stays shuts the face, and limits the growth by assumption. A lack of deposition by the precursor alone, or a window's upper end, is therefore no sign that it's stable. In the other limit, if its carbon can also become graphite with no barrier, which may be too easy, the precursor alone first goes on depositing at 225 °C in rev-vdW-DF2. RuO2 leaves as fast as its vapour pressure in the model allows at 500 °C in RPBE. That rate is an upper bound, and the pressure can be several powers of ten off, so any etching, onset or end of growth there is unsure. Up to 400 °C the film is etched as RuO4 in only some functionals (350 to 400 °C in RPBE), so that may be their error.", "rev-vdW-DF2": 573.0, "r²SCAN+rVV10": 648.0, "optB88-vdW": 623.0}, {"member": "O3", "note": "None up to 923 K in RPBE. With shared crowding, none. The cycles already deposit from 523 K in rev-vdW-DF2 (solid RuO2), 498 K in r²SCAN+rVV10 (solid RuO2) and 523 K in optB88-vdW (solid RuO2), and only the favouring of that solid keeps this from counting. How much of it would form wasn't calculated. At 350 °C rev-vdW-DF2 favours solid C after Ru(PhEt)(chd), by 0.70 eV an atom; and RuO2 after O3, by 0.77 eV an atom. The model keeps such atoms on top, for another dose to remove, so a real film may be less pure, or that solid. The precursor's carbon has no sink in the model's main runs, so any that stays shuts the face, and limits the growth by assumption. A lack of deposition by the precursor alone, or a window's upper end, is therefore no sign that it's stable. In the other limit, if its carbon can also become graphite with no barrier, which may be too easy, the precursor alone first goes on depositing at 225 °C in rev-vdW-DF2. At 225 °C in rev-vdW-DF2 the cycles don't settle, but swing, and their mean is given. Such swings need the model's uniform layer, and may not be real. Up to 400 °C the film is etched as RuO4 in only some functionals (350 to 400 °C in RPBE), so that may be their error.", "rev-vdW-DF2": 573.0, "r²SCAN+rVV10": 648.0, "optB88-vdW": 623.0}, {"member": "O3 and then H2", "note": "None up to 923 K in RPBE. With shared crowding, 773 K. The cycles already deposit from 448 K in r²SCAN+rVV10 (solid RuO2), and only the favouring of that solid keeps this from counting. How much of it would form wasn't calculated. At 300 °C rev-vdW-DF2 favours solid C after Ru(PhEt)(chd), by 1.25 eV an atom; and RuO2 after O3, by 0.80 eV an atom. The model keeps such atoms on top, for another dose to remove, so a real film may be less pure, or that solid. The precursor's carbon has no sink in the model's main runs, so any that stays shuts the face, and limits the growth by assumption. A lack of deposition by the precursor alone, or a window's upper end, is therefore no sign that it's stable. In the other limit, if its carbon can also become graphite with no barrier, which may be too easy, the precursor alone first goes on depositing at 225 °C in rev-vdW-DF2. Up to 400 °C the film is etched as RuO4 in only some functionals (350 to 400 °C in RPBE), so that may be their error.", "rev-vdW-DF2": 448.0, "r²SCAN+rVV10": 473.0, "optB88-vdW": 448.0}, {"member": "chd", "note": "None up to 923 K in optB88-vdW and RPBE. Perhaps lower in rev-vdW-DF2. With shared crowding, none. The cycles already deposit from 323 K in optB88-vdW (solid C), and only the favouring of that solid keeps this from counting. How much of it would form wasn't calculated. At 50 °C rev-vdW-DF2 favours solid C after Ru(PhEt)(chd), by 0.15 eV an atom. The model keeps such atoms on top, for another dose to remove, so a real film may be less pure, or that solid. The precursor's carbon has no sink in the model's main runs, so any that stays shuts the face, and limits the growth by assumption. A lack of deposition by the precursor alone, or a window's upper end, is therefore no sign that it's stable. In the other limit, if its carbon can also become graphite with no barrier, which may be too easy, the precursor alone first goes on depositing at 225 °C in rev-vdW-DF2.", "rev-vdW-DF2": 323.0, "r²SCAN+rVV10": 348.0}], "agreement": {"margin": 25.0, "all methods": {"on_each_member's_sign": {"agree": 13, "disagree": 0}, "on_each_pair's_order": {"agree": 55, "disagree": 0, "too_close_to_tell": 23}}, "r²SCAN+rVV10 against rev-vdW-DF2": {"on_each_member's_sign": {"agree": 13, "disagree": 0}, "on_each_pair's_order": {"agree": 59, "disagree": 0, "too_close_to_tell": 19}, "mean_difference": 46.2, "mean_absolute_difference_as_percent_of_the_mean_size": 8.2, "mean_absolute_difference_in_changes_between_members_as_percent_of_their_mean_size": 21.4}, "optB88-vdW against rev-vdW-DF2": {"on_each_member's_sign": {"agree": 12, "disagree": 0}, "on_each_pair's_order": {"agree": 43, "disagree": 0, "too_close_to_tell": 23}, "mean_difference": 12.5, "mean_absolute_difference_as_percent_of_the_mean_size": 2.9, "mean_absolute_difference_in_changes_between_members_as_percent_of_their_mean_size": 24.4}}}, {"quantity": "the width of the film's window of self-limited growth up to 400 °C, in K (25 for each temperature in it)", "methods_and_checks": ["Our own mean-field simulations of thermal ALD on one face of the film, every 25 °C from 50 to 650 °C, with rate constants from plane-wave DFT: rev-vdW-DF2's structures and vibrations, and each functional's single points. The model has only the film's own surface and buries free carbon only where a quantity says so, so it can miss the decomposition that ends a real window. It assumes that by-products never return, so that an uphill cycle can run, that a dose of Si or B limits itself, and that just one layer of a compound film can react in a cycle, and mixes freely. It also assumes that H and a co-reactant's own species don't crowd the precursor's, though in DFT's layers they do. Many windows rest on that, so a note gives rev-vdW-DF2's value with shared crowding where it differs. Each cycle has its own list of steps, whose choice can change a carbon-bearing precursor's growth hundreds of times, and decide whether there is any. A full layer can jam, since a step's products need their whole size in it, which can give a false lack of growth. Growth can be very sensitive to those sizes: making one residue 7% smaller cut one cycle's a hundredfold, and giving fragments that differ only in H their own sizes, in place of one, moved some onsets by over 200 K, in several functionals alike. Growth counts as the film's where it's near its composition, the precursor doesn't go on depositing with its residues, and no one foreign solid stays favoured, with over one atom a nm² of its foreign elements on the face, through all the doses (in unlimited growth, the precursor's) of the last cycle, or of most of the last ones where they swing. One usually is after some dose, so a real film may be impure. Growth doesn't count as self-limited where a longer dose of the precursor, or of a co-reactant with Al or Zn, was found to raise the deposit steeply, to several layers. All four functionals put every checked deposition from a halide, a carbonyl or RuO4 too far uphill, by about half of its enthalpy's mean size, so a lack of growth, or etching, may be false even where they agree. This model missed our pass mark against published processes (70% of each outcome right, and temperatures within 50 K, better than guessing their median and 75% in order). So did an earlier version, whose cases guided its changes. It ran at its own doses, on flat faces, and is fitted to no case, but wasn't built blind to any. Growth counted, self-limited or not, at any temperature that the paper tried, unless one foreign solid stayed favoured. The figures are rev-vdW-DF2's. Its new cases are too few for a pass. Of 6 processes that grew the metal, it grew it in 3, but all of those are just old cases with one more dose. In 6 that grew an oxide or a nitride, it grew no metal, but nothing else either. For 7 precursors, its temperatures of decomposition were a mean 219 K from the published ones (42% of the absolute temperature; +162 K with its sign), or 120 K (23%; +40 K) if their carbon can become graphite, against 85 K for guessing their median. Many of the published ones are only upper bounds, and one is disputed. On the old cases, which are no test of the changes, it grew the metal in 19 of the 24 that did (RPBE in 4, and rev-vdW-DF2 in 2 if every adsorbate crowds every other), and wrongly in 3 of the 11 that didn't. It was off by 78 K (16%; +58 K) in 18 lowest reported temperatures of growth, against 47 K for guessing, and by 267 K (50%; +255 K) in 8 of decomposition, or 126 K (24%; +37 K) with graphite, against 86 K. Temperatures outside 50 to 650 °C count as those ends, and without graphite 9 of the 15 precursors didn't decompose below 650 °C. Most of the processes that grew the metal burn the ligands of Ru, Rh or Ir, and none confirms the model's growth from a chloride, or of a silicide or an aluminide. The model also missed our pass mark on published processes for Co, Cu, Ni, Pt, W and four nitrides, with no silicide or aluminide among them. They were listed beforehand, but the model was then changed after runs on closely related cycles, and a few weren't calculated. In rev-vdW-DF2 it grew the metal in 13 of 15 that did (7 if every adsorbate crowds every other, and 4 in RPBE), though two of those were only a Cu precursor's own decomposition. The count stayed at 13 until more of nitrogen's steps were added, which made it 14, but that came after these results had been seen, so the gain is no test. It grew the metal in just 2 of 12 more that had been set aside as poorer tests. It grew a conducting nitride in 2 of 10 that did, and only from 450 °C. Of 28 that gave an oxide, another nitride or nothing, it wrongly grew the conductor in 11 (4 with that crowding), and nothing in 14. With O₂ or O₃ as the only co-reactant, all 12 processes of Co, Cu, Ni and W really gave oxides, but it gave the metal in 7. It was off by a mean 122 K (23% of the absolute temperature; +89 K with its sign) in 11 lowest reported temperatures of growth, most of all on the nitrides, against 79 K for guessing their median. In 11 temperatures of decomposition, many only bounds and none on Cu or Ni, it was off by 264 K (51%; +264 K), or 135 K (26%; +84 K) with graphite, against 66 K. Those figures count as 650 °C the 2 that didn't grow below that, and the 7 that didn't decompose (1 with graphite)."], "members": [{"member": "(CH3)2NNH2", "note": "The precursor's carbon has no sink in the model's main runs, so any that stays shuts the face, and limits the growth by assumption. A lack of deposition by the precursor alone, or a window's upper end, is therefore no sign that it's stable. In the other limit, if its carbon can also become graphite with no barrier, which may be too easy, the precursor alone first goes on depositing at 225 °C in rev-vdW-DF2. At 400 °C in rev-vdW-DF2; 350 °C in optB88-vdW, where no growth is given, Ru starts to deposit within 200 more cycles, though perhaps not as the pure film. A functional was run so long at one temperature at most, so growth may start late at others too.", "rev-vdW-DF2": 0.0, "r²SCAN+rVV10": 0.0, "optB88-vdW": 0.0, "RPBE": 0.0}, {"member": "(CH3)3CNH2", "note": "The precursor's carbon has no sink in the model's main runs, so any that stays shuts the face, and limits the growth by assumption. A lack of deposition by the precursor alone, or a window's upper end, is therefore no sign that it's stable. In the other limit, if its carbon can also become graphite with no barrier, which may be too easy, the precursor alone first goes on depositing at 225 °C in rev-vdW-DF2.", "rev-vdW-DF2": 0.0, "r²SCAN+rVV10": 0.0, "optB88-vdW": 0.0, "RPBE": 0.0}, {"member": "CH3CH(CH3)OH", "note": "The precursor's carbon has no sink in the model's main runs, so any that stays shuts the face, and limits the growth by assumption. A lack of deposition by the precursor alone, or a window's upper end, is therefore no sign that it's stable. In the other limit, if its carbon can also become graphite with no barrier, which may be too easy, the precursor alone first goes on depositing at 225 °C in rev-vdW-DF2.", "rev-vdW-DF2": 0.0, "r²SCAN+rVV10": 0.0, "optB88-vdW": 0.0, "RPBE": 0.0}, {"member": "CH3CH2I and then H2", "note": "With shared crowding, 25 K. The precursor's carbon has no sink in the model's main runs, so any that stays shuts the face, and limits the growth by assumption. A lack of deposition by the precursor alone, or a window's upper end, is therefore no sign that it's stable. In the other limit, if its carbon can also become graphite with no barrier, which may be too easy, the precursor alone first goes on depositing at 225 °C in rev-vdW-DF2.", "rev-vdW-DF2": 0.0, "r²SCAN+rVV10": 0.0, "optB88-vdW": 0.0, "RPBE": 0.0}, {"member": "CH3CH2OH", "note": "The precursor's carbon has no sink in the model's main runs, so any that stays shuts the face, and limits the growth by assumption. A lack of deposition by the precursor alone, or a window's upper end, is therefore no sign that it's stable. In the other limit, if its carbon can also become graphite with no barrier, which may be too easy, the precursor alone first goes on depositing at 225 °C in rev-vdW-DF2.", "rev-vdW-DF2": 0.0, "r²SCAN+rVV10": 0.0, "optB88-vdW": 0.0, "RPBE": 0.0}, {"member": "CH3OH", "note": "The precursor's carbon has no sink in the model's main runs, so any that stays shuts the face, and limits the growth by assumption. A lack of deposition by the precursor alone, or a window's upper end, is therefore no sign that it's stable. In the other limit, if its carbon can also become graphite with no barrier, which may be too easy, the precursor alone first goes on depositing at 225 °C in rev-vdW-DF2.", "rev-vdW-DF2": 0.0, "r²SCAN+rVV10": 0.0, "optB88-vdW": 0.0, "RPBE": 0.0}, {"member": "H2", "note": "With shared crowding, 25 K. The precursor's carbon has no sink in the model's main runs, so any that stays shuts the face, and limits the growth by assumption. A lack of deposition by the precursor alone, or a window's upper end, is therefore no sign that it's stable. In the other limit, if its carbon can also become graphite with no barrier, which may be too easy, the precursor alone first goes on depositing at 225 °C in rev-vdW-DF2.", "rev-vdW-DF2": 0.0, "r²SCAN+rVV10": 0.0, "optB88-vdW": 0.0, "RPBE": 0.0}, {"member": "H2O", "note": "With shared crowding, 0 K. The precursor's own deposition leaves 0 K of rev-vdW-DF2's window if its carbon can also become graphite with no barrier. At 375 °C rev-vdW-DF2 favours solid C after Ru(PhEt)(chd), by 0.71 eV an atom; and RuO2 after H2O, by 0.20 eV an atom. The model keeps such atoms on top, for another dose to remove, so a real film may be less pure, or that solid. The precursor's carbon has no sink in the model's main runs, so any that stays shuts the face, and limits the growth by assumption. A lack of deposition by the precursor alone, or a window's upper end, is therefore no sign that it's stable. In the other limit, if its carbon can also become graphite with no barrier, which may be too easy, the precursor alone first goes on depositing at 225 °C in rev-vdW-DF2. At 300 °C in rev-vdW-DF2; 325 to 350 °C in r²SCAN+rVV10; 275 °C in optB88-vdW the cycles don't settle, but swing, and their mean is given. Such swings need the model's uniform layer, and may not be real.", "r²SCAN+rVV10": 50.0, "RPBE": 0.0}, {"member": "HCHO", "note": "The precursor's carbon has no sink in the model's main runs, so any that stays shuts the face, and limits the growth by assumption. A lack of deposition by the precursor alone, or a window's upper end, is therefore no sign that it's stable. In the other limit, if its carbon can also become graphite with no barrier, which may be too easy, the precursor alone first goes on depositing at 225 °C in rev-vdW-DF2.", "rev-vdW-DF2": 0.0, "r²SCAN+rVV10": 0.0, "optB88-vdW": 0.0, "RPBE": 0.0}, {"member": "HCOOH", "note": "With shared crowding, 0 K. The precursor's own deposition leaves 0 K of rev-vdW-DF2's window if its carbon can also become graphite with no barrier. At 400 °C rev-vdW-DF2 favours solid C after Ru(PhEt)(chd), by 0.87 eV an atom. The model keeps such atoms on top, for another dose to remove, so a real film may be less pure, or that solid. The precursor's carbon has no sink in the model's main runs, so any that stays shuts the face, and limits the growth by assumption. A lack of deposition by the precursor alone, or a window's upper end, is therefore no sign that it's stable. In the other limit, if its carbon can also become graphite with no barrier, which may be too easy, the precursor alone first goes on depositing at 225 °C in rev-vdW-DF2. At 425 °C in r²SCAN+rVV10; 375 °C in optB88-vdW the cycles don't settle, but swing, and their mean is given. Such swings need the model's uniform layer, and may not be real.", "rev-vdW-DF2": 25.0, "r²SCAN+rVV10": 0.0, "optB88-vdW": 25.0, "RPBE": 0.0}, {"member": "HI and then H2", "note": "With shared crowding, 25 K. The precursor's carbon has no sink in the model's main runs, so any that stays shuts the face, and limits the growth by assumption. A lack of deposition by the precursor alone, or a window's upper end, is therefore no sign that it's stable. In the other limit, if its carbon can also become graphite with no barrier, which may be too easy, the precursor alone first goes on depositing at 225 °C in rev-vdW-DF2.", "rev-vdW-DF2": 0.0, "r²SCAN+rVV10": 0.0, "optB88-vdW": 0.0, "RPBE": 0.0}, {"member": "N2H4", "note": "With shared crowding, 0 K. The precursor's own deposition leaves 0 K of rev-vdW-DF2's window if its carbon can also become graphite with no barrier. At 400 °C rev-vdW-DF2 favours solid C after Ru(PhEt)(chd), by 0.76 eV an atom. The model keeps such atoms on top, for another dose to remove, so a real film may be less pure, or that solid. The precursor's carbon has no sink in the model's main runs, so any that stays shuts the face, and limits the growth by assumption. A lack of deposition by the precursor alone, or a window's upper end, is therefore no sign that it's stable. In the other limit, if its carbon can also become graphite with no barrier, which may be too easy, the precursor alone first goes on depositing at 225 °C in rev-vdW-DF2. At 375 °C in rev-vdW-DF2; 350 °C in optB88-vdW the cycles don't settle, but swing, and their mean is given. Such swings need the model's uniform layer, and may not be real.", "rev-vdW-DF2": 25.0, "r²SCAN+rVV10": 0.0, "optB88-vdW": 50.0, "RPBE": 0.0}, {"member": "N2O", "note": "With shared crowding, 0 K. The precursor's own deposition leaves 0 K of rev-vdW-DF2's window if its carbon can also become graphite with no barrier. At 375 °C rev-vdW-DF2 favours solid C after Ru(PhEt)(chd), by 0.71 eV an atom; and RuO2 after N2O, by 0.05 eV an atom. The model keeps such atoms on top, for another dose to remove, so a real film may be less pure, or that solid. The precursor's carbon has no sink in the model's main runs, so any that stays shuts the face, and limits the growth by assumption. A lack of deposition by the precursor alone, or a window's upper end, is therefore no sign that it's stable. In the other limit, if its carbon can also become graphite with no barrier, which may be too easy, the precursor alone first goes on depositing at 225 °C in rev-vdW-DF2. At 325 °C in r²SCAN+rVV10 the cycles don't settle, but swing, and their mean is given. Such swings need the model's uniform layer, and may not be real.", "r²SCAN+rVV10": 50.0, "optB88-vdW": 75.0, "RPBE": 0.0}, {"member": "NH3", "note": "The precursor's carbon has no sink in the model's main runs, so any that stays shuts the face, and limits the growth by assumption. A lack of deposition by the precursor alone, or a window's upper end, is therefore no sign that it's stable. In the other limit, if its carbon can also become graphite with no barrier, which may be too easy, the precursor alone first goes on depositing at 225 °C in rev-vdW-DF2.", "rev-vdW-DF2": 0.0, "r²SCAN+rVV10": 0.0, "optB88-vdW": 0.0, "RPBE": 0.0}, {"member": "NH3 and then H2", "note": "With shared crowding, 25 K. The precursor's carbon has no sink in the model's main runs, so any that stays shuts the face, and limits the growth by assumption. A lack of deposition by the precursor alone, or a window's upper end, is therefore no sign that it's stable. In the other limit, if its carbon can also become graphite with no barrier, which may be too easy, the precursor alone first goes on depositing at 225 °C in rev-vdW-DF2.", "rev-vdW-DF2": 0.0, "r²SCAN+rVV10": 0.0, "optB88-vdW": 0.0, "RPBE": 0.0}, {"member": "O2", "note": "With shared crowding, 0 K. The precursor's own deposition leaves 0 K of rev-vdW-DF2's window if its carbon can also become graphite with no barrier. At 350 °C rev-vdW-DF2 favours solid C after Ru(PhEt)(chd), by 0.70 eV an atom; and RuO2 after O2, by 0.64 eV an atom. The model keeps such atoms on top, for another dose to remove, so a real film may be less pure, or that solid. The precursor's carbon has no sink in the model's main runs, so any that stays shuts the face, and limits the growth by assumption. A lack of deposition by the precursor alone, or a window's upper end, is therefore no sign that it's stable. In the other limit, if its carbon can also become graphite with no barrier, which may be too easy, the precursor alone first goes on depositing at 225 °C in rev-vdW-DF2. RuO2 leaves as fast as its vapour pressure in the model allows at 500 °C in RPBE. That rate is an upper bound, and the pressure can be several powers of ten off, so any etching, onset or end of growth there is unsure. At 225 °C in rev-vdW-DF2 the cycles don't settle, but swing, and their mean is given. Such swings need the model's uniform layer, and may not be real. Up to 400 °C the film is etched as RuO4 in only some functionals (350 to 400 °C in RPBE), so that may be their error.", "rev-vdW-DF2": 125.0, "r²SCAN+rVV10": 50.0, "optB88-vdW": 75.0, "RPBE": 0.0}, {"member": "O2 and then CH3OH", "note": "With shared crowding, 0 K. The precursor's own deposition leaves 50 K of rev-vdW-DF2's window if its carbon can also become graphite with no barrier. At 300 °C rev-vdW-DF2 favours solid C after Ru(PhEt)(chd), by 0.82 eV an atom; and RuO2 after O2, by 0.68 eV an atom; and C after CH3OH, by 0.31 eV an atom. The model keeps such atoms on top, for another dose to remove, so a real film may be less pure, or that solid. The precursor's carbon has no sink in the model's main runs, so any that stays shuts the face, and limits the growth by assumption. A lack of deposition by the precursor alone, or a window's upper end, is therefore no sign that it's stable. In the other limit, if its carbon can also become graphite with no barrier, which may be too easy, the precursor alone first goes on depositing at 225 °C in rev-vdW-DF2. RuO2 leaves as fast as its vapour pressure in the model allows at 500 °C in RPBE. That rate is an upper bound, and the pressure can be several powers of ten off, so any etching, onset or end of growth there is unsure. Up to 400 °C the film is etched as RuO4 in only some functionals (325 to 400 °C in RPBE), so that may be their error.", "rev-vdW-DF2": 250.0, "r²SCAN+rVV10": 250.0, "optB88-vdW": 250.0, "RPBE": 0.0}, {"member": "O2 and then H2", "note": "With shared crowding, 0 K. The precursor's own deposition leaves 50 K of rev-vdW-DF2's window if its carbon can also become graphite with no barrier. At 300 °C rev-vdW-DF2 favours solid C after Ru(PhEt)(chd), by 1.25 eV an atom; and RuO2 after O2, by 0.68 eV an atom. The model keeps such atoms on top, for another dose to remove, so a real film may be less pure, or that solid. The precursor's carbon has no sink in the model's main runs, so any that stays shuts the face, and limits the growth by assumption. A lack of deposition by the precursor alone, or a window's upper end, is therefore no sign that it's stable. In the other limit, if its carbon can also become graphite with no barrier, which may be too easy, the precursor alone first goes on depositing at 225 °C in rev-vdW-DF2. RuO2 leaves as fast as its vapour pressure in the model allows at 500 °C in RPBE. That rate is an upper bound, and the pressure can be several powers of ten off, so any etching, onset or end of growth there is unsure. Up to 400 °C the film is etched as RuO4 in only some functionals (350 to 400 °C in RPBE), so that may be their error.", "rev-vdW-DF2": 250.0, "r²SCAN+rVV10": 225.0, "optB88-vdW": 250.0, "RPBE": 0.0}, {"member": "O2 and then NH3", "note": "With shared crowding, 0 K. The precursor's own deposition leaves 0 K of rev-vdW-DF2's window if its carbon can also become graphite with no barrier. At 350 °C rev-vdW-DF2 favours solid C after Ru(PhEt)(chd), by 0.70 eV an atom; and RuO2 after O2, by 0.64 eV an atom; and RuO2 after NH3, by 0.34 eV an atom. The model keeps such atoms on top, for another dose to remove, so a real film may be less pure, or that solid. The precursor's carbon has no sink in the model's main runs, so any that stays shuts the face, and limits the growth by assumption. A lack of deposition by the precursor alone, or a window's upper end, is therefore no sign that it's stable. In the other limit, if its carbon can also become graphite with no barrier, which may be too easy, the precursor alone first goes on depositing at 225 °C in rev-vdW-DF2. RuO2 leaves as fast as its vapour pressure in the model allows at 500 °C in RPBE. That rate is an upper bound, and the pressure can be several powers of ten off, so any etching, onset or end of growth there is unsure. Up to 400 °C the film is etched as RuO4 in only some functionals (350 to 400 °C in RPBE), so that may be their error.", "rev-vdW-DF2": 125.0, "r²SCAN+rVV10": 50.0, "optB88-vdW": 75.0, "RPBE": 0.0}, {"member": "O3", "note": "With shared crowding, 0 K. The precursor's own deposition leaves 0 K of rev-vdW-DF2's window if its carbon can also become graphite with no barrier. At 350 °C rev-vdW-DF2 favours solid C after Ru(PhEt)(chd), by 0.70 eV an atom; and RuO2 after O3, by 0.77 eV an atom. The model keeps such atoms on top, for another dose to remove, so a real film may be less pure, or that solid. The precursor's carbon has no sink in the model's main runs, so any that stays shuts the face, and limits the growth by assumption. A lack of deposition by the precursor alone, or a window's upper end, is therefore no sign that it's stable. In the other limit, if its carbon can also become graphite with no barrier, which may be too easy, the precursor alone first goes on depositing at 225 °C in rev-vdW-DF2. At 225 °C in rev-vdW-DF2 the cycles don't settle, but swing, and their mean is given. Such swings need the model's uniform layer, and may not be real. Up to 400 °C the film is etched as RuO4 in only some functionals (350 to 400 °C in RPBE), so that may be their error.", "rev-vdW-DF2": 125.0, "r²SCAN+rVV10": 50.0, "optB88-vdW": 75.0, "RPBE": 0.0}, {"member": "O3 and then H2", "note": "With shared crowding, 0 K. The precursor's own deposition leaves 50 K of rev-vdW-DF2's window if its carbon can also become graphite with no barrier. At 300 °C rev-vdW-DF2 favours solid C after Ru(PhEt)(chd), by 1.25 eV an atom; and RuO2 after O3, by 0.80 eV an atom. The model keeps such atoms on top, for another dose to remove, so a real film may be less pure, or that solid. The precursor's carbon has no sink in the model's main runs, so any that stays shuts the face, and limits the growth by assumption. A lack of deposition by the precursor alone, or a window's upper end, is therefore no sign that it's stable. In the other limit, if its carbon can also become graphite with no barrier, which may be too easy, the precursor alone first goes on depositing at 225 °C in rev-vdW-DF2. Up to 400 °C the film is etched as RuO4 in only some functionals (350 to 400 °C in RPBE), so that may be their error.", "rev-vdW-DF2": 250.0, "r²SCAN+rVV10": 225.0, "optB88-vdW": 250.0, "RPBE": 0.0}, {"member": "chd", "note": "With shared crowding, 0 K. At 50 °C rev-vdW-DF2 favours solid C after Ru(PhEt)(chd), by 0.15 eV an atom. The model keeps such atoms on top, for another dose to remove, so a real film may be less pure, or that solid. The precursor's carbon has no sink in the model's main runs, so any that stays shuts the face, and limits the growth by assumption. A lack of deposition by the precursor alone, or a window's upper end, is therefore no sign that it's stable. In the other limit, if its carbon can also become graphite with no barrier, which may be too easy, the precursor alone first goes on depositing at 225 °C in rev-vdW-DF2.", "rev-vdW-DF2": 25.0, "r²SCAN+rVV10": 50.0, "optB88-vdW": 0.0, "RPBE": 0.0}]}]}